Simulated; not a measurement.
{"material": "Fm-3m NbC(100) on P-4m2 AlInP₂(112) [zincblende (110)]", "family": "metals on semiconductors and insulators", "design": {"substrate": "AlInP2", "film": "NbC", "fit": 1}, "method": "One abrupt interface between two stoichiometric slabs in vacuum, at 0 K, with the film strained to the substrate. Indices are on the axes of each space group's standard setting. Each crystal was relaxed beforehand in r²SCAN+rVV10 in VASP. The learned potential PET-MAD ranked its faces and endings, and with D3 chose the arrangement, and but for magnetic metals and some other magnets set the film's thinning and inner displacements and each slab's far face, which DFT holds as they are. r²SCAN+rVV10 in our DFT code (PAW, 480 eV, dipole correction) relaxed up to 6 Å on each side of the interface, and the same atoms of each slab alone, for up to three pairs of endings. The values are those of the pair with the highest work of separation less the cost of its two cuts, which is the potential's less what the bare slabs gain in DFT. Band edges are those of the unstrained bulk crystals in HSE06, plus any spin–orbit shift from r²SCAN in VASP, lined up by the atoms' potentials in each slab's middle, and followed to the interface along any field there.", "check_against_measurements": {"summary": "The barriers were compared with published measurements on 249 pairs, whatever face was measured and with a pair's two barriers related by its measured gap, and were 0.45 eV off for electrons and 0.53 for holes (root mean square), with the largest misses on wide gaps. Their differences between two substrates under one metal beat predicting none, though for electrons only narrowly without the gaps of over 5 eV, but those between two metals on one substrate didn't: they were 0.44 eV off against 0.38, though 70% of those measured at 0.2 eV or more had the right sign. The works were compared with those of 62 pairs, mostly from liquid drops on ceramics or glass and then raised by 28% (the median by which the solid metals' calculated surface energies exceed their liquids' measured surface tensions), and were 0.76 J/m² too high on average, most of all on nitrides, SiC and diamond, and their differences were worse than predicting none (1.04 against 0.54 J/m²). The dipole is unchecked. Where two metals' barriers were calculated to differ by 0.65 eV or more, the measured difference was typically a third of that, so a ranking of metals is the calculation's, and may not hold in real contacts. The 25 electron barriers that were calculated at 0.6 eV or less, with 1.5 eV or more for holes, were 0.5 eV too low on average. About a fifth of the library was added after this comparison: most of its magnets, ordered alloys and semimetals, every crystal of over 24 atoms, and those with Pr, Nd or a noble gas. Eleven electron barriers with those metals, seven of them Cr's, were then 0.77 eV off, or 0.43 without Cr on BN, which was 2.2 eV too low. Three more were stopped unfinished.", "properties": {"electron barrier": {"bar": "missed, with an error in a change of substrate of 0.63 eV, against a bar of 0.40 and 1.31 for predicting no change", "least_change_taken_as_resolved": "0.65 eV"}, "hole barrier": {"bar": "missed, with an error in a change of substrate of 0.80 eV, against a bar of 0.40 and 1.71 for predicting no change", "least_change_taken_as_resolved": "0.8 eV"}}, "failed": {"a barrier's change between two metals on one substrate": "an error of 0.44 eV, against a bar of 0.40 and 0.38 for predicting no change", "work of separation": "an error in a change of 1.04 J/m², against a bar of 0.45 and 0.54 for predicting no change"}}, "warnings": ["AlInP₂ is a small ordered cell, which stands for a crystal whose mixed atoms are usually disordered. Its gap and band edges may differ from a random one's by a few tenths of an eV.", "Nothing tests how far the two crystals would react in time, or whether this interface could be grown. Other faces, endings or oxygen contents can give very different values."], "caution": "Some of these results are doubtful; see the notes after them.", "substrate": {"formula": "AlInP2", "space_group": "P-4m2", "lattice_lengths_A": [4.0, 4.0, 5.688], "face": "(112)", "cells_in_the_ending": 1, "outer_planes_before_relaxing": "AlInP₂, AlInP₂ at 2.1 Å", "on_the_relaxed_bare_face": "each element's outermost atom lies at a depth of 0.0 Å for P, 0.7 Å for In and 0.8 Å for Al", "hse06_gap_eV": 2.19, "r2scan_rvv10_gap_without_spin_orbit_coupling_eV": 1.84, "spin_orbit_coupling_included": true, "bare_ionisation_energy_eV": 5.84, "bare_electron_affinity_eV": 3.65}, "film": {"formula": "NbC", "space_group": "Fm-3m", "lattice_lengths_A": [4.475, 4.475, 4.475], "face": "(100)", "cells_in_the_ending": 1, "outer_planes_before_relaxing": "NbC, NbC at 2.2 Å", "on_the_relaxed_bare_face": "each element's outermost atom lies at a depth of 0.0 Å for C and 0.2 Å for Nb", "note": "The lattice lengths are the unstrained crystal's, and the bare levels the strained film's.", "bare_work_function_eV": 3.75}, "fit": "9 cells of NbC(100) on 2 of AlInP₂(112), with [02-1] along [20-1], in 90.7 Å² and 180 atoms; the film is strained by +3.4% and −2.6% in the plane and +0.1% along its normal", "values": {"electron_barrier_eV": 1.15, "hole_barrier_eV": 1.04, "work_of_separation_J_per_m2": 0.89, "shortest_distance_across_A": 2.22, "interface_dipole_eV": -1.05}, "standard_errors": {}, "definitions": {"electron_barrier_eV": "The substrate's conduction edge less the Fermi level.", "hole_barrier_eV": "The Fermi level less the substrate's valence edge.", "work_of_separation_J_per_m2": "The energy to part the interface into two relaxed slabs, with the film still strained.", "shortest_distance_across_A": "The shortest distance between an atom of the substrate and one of the film.", "interface_dipole_eV": "How far joining raises the film's levels against the substrate's, from where a common vacuum level puts them."}, "search": ["the learned potential PET-MAD, with D3's dispersion, relaxed 32 placings, and has a work of separation of 0.98 J/m² for this one", "AlInP₂ ends, before relaxing and in one cell of its face, in AlInP₂, AlInP₂ at 2.1 Å", "NbC ends, before relaxing and in one cell of its face, in NbC, NbC at 2.2 Å", "AlInP₂'s indices are on its ordered cell's axes, and its (112) is the (110) face of its parent zincblende"], "other_endings": [], "bonding": "shortest distance across 2.22 Å (C–Al, the film's atom first); contacts within 1.17 times their covalent radii and 0.7 Å of both atoms' shortest: C–Al 1.1 per nm² at 2.22 Å, Nb–P 6.6 per nm² at 2.62–2.99 Å, Nb–Al 1.1 per nm² at 2.91 Å, Nb–In 2.2 per nm² at 2.94–3.10 Å", "structure": {"cell_A": [[5.656, 8.022, 0.0], [-5.656, 8.022, 0.0], [0.0, 0.0, 43.2]], "symbols": "P In Al P P In Al P P In Al P P In Al P P In Al P P In Al P P In Al P P In Al P P In Al P P In Al P P In Al P P In Al P P In Al P P In Al P P In Al P P In Al P P In Al P P In Al P Nb C Nb C Nb C Nb C Nb C Nb C Nb C Nb C Nb C Nb C Nb C Nb C Nb C Nb C Nb C Nb C Nb C Nb C Nb C Nb C Nb C Nb C Nb C Nb C Nb C Nb C Nb C Nb C Nb C Nb C Nb C Nb C Nb C Nb C Nb C Nb C Nb C Nb C Nb C Nb C Nb C Nb C Nb C Nb C Nb C Nb C Nb C Nb C Nb C Nb C Nb C Nb C Nb C Nb C", "substrate_atoms": 72, "positions_from_the_learned_potential_A": [[-1.48, 13.87, 6.64], [-0.39, 7.99, 7.32], [-0.42, 11.93, 7.37], [-1.68, 10.06, 6.8], [1.39, 3.85, 8.84], [2.83, 5.94, 8.82], [-2.84, 9.97, 8.86], [-4.23, 8.04, 9.04], [-1.43, 9.88, 10.82], [-0.03, 3.96, 10.96], [-0.02, 7.96, 10.95], [4.2, 6.05, 10.99], [1.41, 7.88, 12.84], [-2.83, 9.97, 12.93], [2.83, 5.96, 12.93], [1.41, 4.05, 13.02], [-1.41, 13.9, 14.85], [-0.0, 7.98, 14.94], [-0.0, 3.97, 14.94], [-1.41, 10.07, 15.03], [1.41, 3.89, 16.85], [2.83, 5.98, 16.94], [-2.83, 9.99, 16.94], [-4.24, 8.08, 17.03], [-1.44, 9.89, 18.86], [0.02, 3.99, 18.97], [-0.0, 8.0, 18.92], [-1.36, 14.06, 19.0], [1.56, 7.94, 20.72], [-2.91, 9.98, 20.94], [2.86, 6.0, 20.87], [1.44, 4.11, 21.09], [3.95, 5.76, 22.94], [-0.07, 15.92, 22.85], [0.04, 4.3, 23.01], [-1.27, 9.93, 22.78], [-1.48, 5.84, 6.64], [5.26, 7.99, 7.32], [-0.42, 3.91, 7.37], [3.98, 10.06, 6.8], [1.39, 11.87, 8.84], [-2.83, 5.94, 8.82], [2.82, 9.97, 8.86], [1.42, 8.04, 9.04], [4.22, 9.88, 10.82], [-0.03, 11.98, 10.96], [-0.02, 15.98, 10.95], [-1.46, 6.05, 10.99], [-4.24, 7.88, 12.84], [2.83, 9.97, 12.93], [-2.83, 5.96, 12.93], [1.41, 12.07, 13.02], [-1.41, 5.88, 14.85], [-0.0, 16.0, 14.94], [-0.0, 11.99, 14.94], [-1.41, 2.05, 15.03], [1.41, 11.91, 16.85], [-2.83, 5.98, 16.94], [2.83, 9.99, 16.94], [1.41, 8.08, 17.03], [4.23, 9.93, 18.87], [0.04, 11.94, 19.0], [5.62, 8.0, 18.91], [-1.4, 6.07, 19.03], [-4.27, 7.85, 20.8], [2.88, 10.1, 21.02], [-2.91, 5.94, 20.86], [1.36, 12.1, 21.19], [-1.61, 5.88, 22.75], [0.01, 7.81, 22.66], [-0.26, 11.99, 23.03], [-1.24, 2.07, 23.05], [-1.32, 7.79, 36.35], [-3.52, 8.23, 36.56], [-3.52, 8.23, 34.23], [-1.32, 7.79, 34.29], [-1.32, 7.79, 32.03], [-3.52, 8.23, 32.03], [-3.53, 8.24, 29.76], [-1.33, 7.79, 29.82], [-1.3, 7.79, 27.59], [-3.53, 8.24, 27.55], [-3.5, 8.22, 25.49], [-1.34, 7.8, 25.32], [1.19, 9.57, 36.35], [-1.01, 10.02, 36.56], [-1.01, 10.02, 34.23], [1.19, 9.57, 34.29], [1.19, 9.57, 32.03], [-1.01, 10.02, 32.03], [-1.01, 10.03, 29.77], [1.19, 9.57, 29.81], [1.17, 9.56, 27.58], [-1.01, 10.01, 27.56], [-1.04, 9.99, 25.36], [1.2, 9.56, 25.24], [-1.95, 3.34, 36.35], [1.51, 11.8, 36.56], [1.5, 11.8, 34.23], [-1.95, 3.33, 34.29], [-1.95, 3.33, 32.03], [1.51, 11.8, 32.03], [1.5, 11.81, 29.76], [-1.95, 3.33, 29.82], [-1.93, 3.36, 27.6], [1.49, 11.79, 27.56], [1.54, 11.78, 25.5], [-2.0, 3.42, 25.37], [0.56, 5.12, 36.35], [-1.63, 5.56, 36.56], [-1.64, 5.56, 34.23], [0.56, 5.12, 34.29], [0.56, 5.11, 32.03], [-1.64, 5.56, 32.03], [-1.63, 5.56, 29.77], [0.56, 5.11, 29.75], [0.55, 5.09, 27.48], [-1.63, 5.57, 27.56], [-1.71, 5.61, 25.37], [0.58, 5.07, 25.01], [3.08, 6.9, 36.35], [0.88, 7.34, 36.56], [0.88, 7.34, 34.23], [3.08, 6.9, 34.29], [3.08, 6.9, 32.03], [0.88, 7.34, 32.03], [0.87, 7.34, 29.76], [3.07, 6.9, 29.81], [3.08, 6.9, 27.57], [0.88, 7.33, 27.54], [0.91, 7.36, 25.46], [3.04, 7.0, 25.34], [-0.06, 0.66, 36.35], [3.39, 9.13, 36.56], [3.39, 9.13, 34.23], [-0.07, 0.66, 34.29], [-0.07, 0.66, 32.03], [3.39, 9.13, 32.03], [3.39, 9.13, 29.77], [-0.07, 0.66, 29.8], [-0.11, 0.64, 27.59], [3.39, 9.15, 27.54], [3.35, 9.22, 25.39], [-0.03, 0.61, 25.28], [-3.21, 10.47, 36.35], [0.25, 2.89, 36.56], [0.25, 2.89, 34.23], [-3.21, 10.46, 34.29], [-3.21, 10.46, 32.03], [0.25, 2.89, 32.03], [0.26, 2.9, 29.76], [-3.21, 10.47, 29.8], [-3.18, 10.51, 27.56], [0.25, 2.86, 27.53], [0.27, 2.8, 25.42], [-3.24, 10.47, 25.27], [-0.69, 12.25, 36.35], [2.77, 4.67, 36.56], [2.76, 4.67, 34.23], [-0.69, 12.25, 34.29], [-0.69, 12.24, 32.03], [2.76, 4.67, 32.03], [2.76, 4.67, 29.73], [-0.7, 12.24, 29.78], [-0.73, 12.23, 27.52], [2.75, 4.69, 27.46], [2.77, 4.72, 25.31], [-0.64, 12.2, 25.19], [-3.84, 6.01, 36.35], [-0.38, 14.47, 36.56], [-0.38, 14.47, 34.23], [-3.84, 6.01, 34.29], [-3.84, 6.01, 32.03], [-0.38, 14.47, 32.03], [-0.39, 14.47, 29.76], [-3.84, 6.01, 29.81], [-3.83, 6.0, 27.59], [-0.38, 14.45, 27.54], [-0.37, 14.46, 25.42], [-3.85, 6.01, 25.28]], "relaxed_positions_A": [[-1.48, 13.87, 6.64], [-0.39, 7.99, 7.32], [-0.42, 11.93, 7.37], [-1.68, 10.06, 6.8], [1.39, 3.85, 8.84], [2.83, 5.94, 8.82], [-2.84, 9.97, 8.86], [-4.23, 8.04, 9.04], [-1.43, 9.88, 10.82], [-0.03, 3.96, 10.96], [-0.02, 7.96, 10.95], [4.2, 6.05, 10.99], [1.41, 7.88, 12.84], [-2.83, 9.97, 12.93], [2.83, 5.96, 12.93], [1.41, 4.05, 13.02], [-1.41, 13.9, 14.85], [0.0, 7.98, 14.94], [0.0, 3.97, 14.94], [-1.41, 10.07, 15.03], [1.41, 3.89, 16.85], [2.83, 5.98, 16.94], [-2.83, 9.99, 16.94], [-4.24, 8.08, 17.03], [-1.46, 9.9, 18.88], [0.02, 3.99, 18.98], [-0.01, 8.01, 18.93], [-1.36, 14.06, 18.99], [1.55, 7.93, 20.72], [-2.9, 9.99, 20.98], [2.86, 6.0, 20.86], [1.43, 4.12, 21.11], [3.96, 5.79, 22.96], [-0.2, 15.95, 22.76], [0.02, 4.34, 23.04], [-1.23, 9.93, 22.82], [-1.48, 5.84, 6.64], [5.26, 7.99, 7.32], [-0.42, 3.91, 7.37], [3.98, 10.06, 6.8], [1.39, 11.87, 8.84], [-2.83, 5.94, 8.82], [2.82, 9.97, 8.86], [1.42, 8.04, 9.04], [4.22, 9.88, 10.82], [-0.03, 11.98, 10.96], [-0.02, 15.98, 10.95], [-1.46, 6.05, 10.99], [-4.24, 7.88, 12.84], [2.83, 9.97, 12.93], [-2.83, 5.96, 12.93], [1.41, 12.07, 13.02], [-1.41, 5.88, 14.85], [0.0, 16.0, 14.94], [0.0, 11.99, 14.94], [-1.41, 2.05, 15.03], [1.41, 11.91, 16.85], [-2.83, 5.98, 16.94], [2.83, 9.99, 16.94], [1.41, 8.08, 17.03], [4.24, 9.94, 18.87], [0.03, 11.94, 18.99], [5.62, 8.0, 18.92], [-1.41, 6.07, 19.04], [-4.27, 7.87, 20.83], [2.86, 10.1, 21.0], [-2.9, 5.94, 20.89], [1.35, 12.1, 21.17], [-1.62, 5.92, 22.8], [0.08, 7.81, 22.73], [-0.26, 12.0, 23.02], [-1.29, 2.13, 23.07], [-1.29, 7.79, 36.39], [-3.49, 8.23, 36.6], [-3.49, 8.23, 34.27], [-1.29, 7.78, 34.33], [-1.29, 7.78, 32.08], [-3.49, 8.23, 32.08], [-3.49, 8.23, 29.82], [-1.29, 7.78, 29.88], [-1.27, 7.78, 27.65], [-3.49, 8.23, 27.6], [-3.48, 8.21, 25.54], [-1.3, 7.79, 25.42], [1.22, 9.57, 36.39], [-0.97, 10.01, 36.6], [-0.98, 10.01, 34.27], [1.22, 9.56, 34.33], [1.22, 9.56, 32.08], [-0.98, 10.01, 32.08], [-0.98, 10.0, 29.83], [1.22, 9.57, 29.87], [1.23, 9.55, 27.65], [-0.98, 10.0, 27.61], [-1.02, 9.98, 25.44], [1.24, 9.55, 25.32], [-1.92, 3.33, 36.39], [1.54, 11.79, 36.6], [1.54, 11.79, 34.27], [-1.92, 3.33, 34.33], [-1.92, 3.33, 32.08], [1.54, 11.79, 32.08], [1.54, 11.8, 29.84], [-1.92, 3.33, 29.87], [-1.91, 3.34, 27.64], [1.53, 11.78, 27.59], [1.55, 11.75, 25.51], [-1.96, 3.39, 25.48], [0.6, 5.11, 36.39], [-1.6, 5.55, 36.6], [-1.61, 5.55, 34.27], [0.59, 5.11, 34.33], [0.59, 5.11, 32.08], [-1.6, 5.55, 32.08], [-1.6, 5.55, 29.83], [0.6, 5.1, 29.84], [0.59, 5.1, 27.61], [-1.61, 5.56, 27.62], [-1.69, 5.59, 25.44], [0.61, 5.05, 25.06], [3.11, 6.89, 36.39], [0.91, 7.34, 36.6], [0.91, 7.34, 34.27], [3.11, 6.89, 34.33], [3.11, 6.89, 32.08], [0.91, 7.34, 32.08], [0.91, 7.34, 29.83], [3.11, 6.89, 29.87], [3.1, 6.88, 27.63], [0.91, 7.33, 27.6], [0.93, 7.35, 25.5], [3.08, 6.96, 25.43], [-0.03, 0.66, 36.39], [3.43, 9.12, 36.6], [3.42, 9.12, 34.27], [-0.03, 0.65, 34.33], [-0.03, 0.65, 32.08], [3.42, 9.12, 32.08], [3.43, 9.12, 29.83], [-0.03, 0.65, 29.87], [-0.05, 0.63, 27.64], [3.42, 9.12, 27.61], [3.41, 9.15, 25.45], [-0.0, 0.62, 25.36], [-3.18, 10.46, 36.39], [0.28, 2.88, 36.6], [0.28, 2.88, 34.27], [-3.18, 10.46, 34.33], [-3.18, 10.46, 32.08], [0.28, 2.88, 32.08], [0.28, 2.87, 29.82], [-3.18, 10.46, 29.87], [-3.17, 10.49, 27.64], [0.29, 2.87, 27.6], [0.32, 2.81, 25.5], [-3.19, 10.45, 25.36], [-0.66, 12.24, 36.39], [2.8, 4.66, 36.6], [2.79, 4.66, 34.27], [-0.66, 12.24, 34.33], [-0.66, 12.24, 32.08], [2.79, 4.66, 32.08], [2.8, 4.67, 29.81], [-0.66, 12.24, 29.85], [-0.66, 12.21, 27.61], [2.79, 4.66, 27.56], [2.83, 4.7, 25.42], [-0.64, 12.21, 25.29], [-3.8, 6.0, 36.39], [-0.35, 14.47, 36.6], [-0.35, 14.47, 34.27], [-3.81, 6.0, 34.33], [-3.8, 6.0, 32.08], [-0.35, 14.47, 32.08], [-0.35, 14.46, 29.82], [-3.81, 5.99, 29.87], [-3.8, 5.99, 27.65], [-0.34, 14.46, 27.6], [-0.33, 14.49, 25.49], [-3.81, 6.0, 25.34]], "largest_force_eV_per_A": 0.053}, "notes_on_the_results": {"known_limit": "Against measurements of liquid metals on crystals with a gap, this method's works of separation did worse than predicting no change. They are those of ideal, clean faces, and can be many times the measured ones, above all on diamond, SiC and nitrides. "}, "run_times": ["structure search with the learned potential PET-MAD and D3 (180 atoms): 242 s on 16 vCPUs (AMD EPYC).", "r²SCAN+rVV10 potentials and edges of a bulk crystal in our DFT code (4 atoms): 5 s on 16 vCPUs (AMD EPYC).", "HSE06 band edges of a bulk crystal in our DFT code (4 atoms): 7 s on 16 vCPUs (AMD EPYC).", "r²SCAN+rVV10 relaxation of a slab in our DFT code, 3 runs (72 to 180 atoms): 42 to 714 s each on 16 vCPUs (Intel Xeon).", "r²SCAN+rVV10 single point of a slab in our DFT code (180 atoms): 247 s on 60 vCPUs (Intel Xeon).", "r²SCAN+rVV10 single point of a slab in our DFT code, 2 runs (72 to 108 atoms): 64 to 298 s each on 16 vCPUs (Intel Xeon)."]}